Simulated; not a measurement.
{"formula": "Pt2Sb", "space_group": "Aea2", "property": "plasma frequency and Fermi velocity", "method": {"name": "r²SCAN", "program": "The DFT code and BoltzTraP2 26.3.1", "known_error": "In our tests on 28 metals, its plasma frequencies missed the measured ones by 13% in the median and were mostly too high, most of all in the magnets Fe and FeSn, at 1.7 and 2.6 times the measured."}, "notes": ["BoltzTraP2 interpolated the bands from 2908 irreducible k-points. The sums over the Fermi surface are at 300 K, without spin–orbit coupling. The plasma frequency is Drude's, unscreened. All electrons are taken to have one mean free path λ, which isn't calculated. Correlations that make electrons heavier are left out."], "structure": {"cell": {"a": 6.198, "b": 12.727, "c": 5.738}, "sites": [["Pt", "8b", 0.0999, 0.1274, 0], ["Pt", "8b", 0.2106, 0.4564, 0.2084], ["Sb", "8b", 0.0072, 0.3281, 0.9344]], "relaxed_in": "r²SCAN", "starting_structure": "a guess, made by putting other elements into another crystal's structure, and relaxing or resizing it with learned potentials"}, "values": {"plasma_frequency_eV": 3.1, "rms_fermi_velocity_1e5_m_per_s": 3.73, "resistivity_times_mean_free_path_1e-16_ohm_m2": 20.9, "lowest_plasma_frequency_eV": 2.7, "highest_plasma_frequency_eV": 3.76, "resistivity_times_mean_free_path_along_best_axis_1e-16_ohm_m2": 16.5, "resistivity_times_mean_free_path_along_worst_axis_1e-16_ohm_m2": 24.4}, "ground_state": {"method": "r²SCAN", "program": "dft", "energy_above_hull_meV_per_atom": 5, "magnetic_order": "none"}, "notes_on_the_results": {"notes": ["The plasma frequency is 3.76 eV along a, 2.74 along c and 2.70 along b, with a root mean square of 3.10. On their own k-mesh, these sums have 0.50 states per eV and atom at the Fermi level.", "The resistivity times λ is 16.5 × 10⁻¹⁶ Ω m² along a, 24.0 along c and 24.4 along b, with a harmonic mean of 20.9."]}, "run_times": {"this_property": ["r²SCAN single point with band energies, 11 runs (12 atoms, 200 k-points): from 11 s (bands at 70 k-points) to 68 s (bands at 970 k-points) on 16 vCPUs (AMD EPYC), summing to 8.4 min.", "BoltzTraP2, band interpolation and Boltzmann transport, 5 runs (12 atoms, 5 bands): from 3 s (70 irreducible k-points) to 76 s (2,908 irreducible k-points) on 4 vCPUs (AMD EPYC), summing to 1.7 min.", "Together these used 2.4 vCPU-hours."]}}